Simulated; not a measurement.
{"series": "Core-level shifts of the host's atoms around a guest on a site of Y next to N on a site of O in bixbyite Y₂O₃", "what_changes": "the guest and the charge, and with them at times the shape or the kind of site", "about": "These values are gathered from the members' own records, and the series may have further members that aren't given here. A pair of members is compared in the methods that have both. The methods disagree on it if two put it in opposite orders, each by more than any stated margin, and it's otherwise too close to tell if one is within that margin. Signs are counted likewise. A percentage is null where the mean size is within the margin. Agreement between methods doesn't show that they're right.", "quantities": [{"quantity": "the Y 3d shift of the defect's own Y, or else of the one whose bonds it changes most, or if our count of bonds finds none, of the one within 5.5 Å that has the largest initial-state shift, against its own site in the perfect crystal (or, if it's on none, the mean of the sites), in eV", "methods_and_checks": ["Each is a ΔSCF shift in VASP, with a whole core hole, on r²SCAN's structure in a cell of 160 sites, and is positive for a higher binding energy. A small v is a vacancy. This method missed its lab check: r²SCAN's shifts of hosts' atoms were a mean 56% off those measured for the same bonds at surfaces, at interfaces and in films, mostly too large at charged defects and too small at neutral ones, and its shifts of guests were 89% off. That of Si–H in silicon had the wrong sign, and no metal's line was checked."], "members": [{"member": "Al_Y–N_O(+3)", "note": "The Y is on or near a site of its own, 2.4 Å from the nearest part of the defect, and has 5 O at 2.15 to 2.31 Å and 1 N at 2.65 Å. The site of Y that holds Al is of kind 2 of 2, which has 6 O at 2.25 to 2.33 Å in the perfect crystal.", "r²SCAN": 0.97, "HSE06": 1.04, "PBEsol": 0.92}, {"member": "Al_Y–N_O(-1)", "note": "The Y is on or near a site of its own, 2.4 Å from the nearest part of the defect, and has 5 O at 2.16 to 2.44 Å and 1 N at 2.38 Å. The site of Y that holds Al is of kind 2 of 2, which has 6 O at 2.25 to 2.33 Å in the perfect crystal.", "r²SCAN": -0.75, "HSE06": -0.77, "PBEsol": -0.71}, {"member": "Ge_Y–N_O(-2)", "note": "The Y is on or near a site of its own, 2.4 Å from the nearest part of the defect, and has 5 O at 2.18 to 2.38 Å and 1 N at 2.36 Å. The site of Y that holds Ge is of kind 1 of 2, which has 6 O at 2.28 Å in the perfect crystal.", "r²SCAN": -0.93, "HSE06": -0.96, "PBEsol": -0.9}, {"member": "Ge_Y–N_O(0)", "note": "The Y is on or near a site of its own, 2.4 Å from the nearest part of the defect, and has 5 O at 2.17 to 2.41 Å and 1 N at 2.44 Å. The site of Y that holds Ge is of kind 2 of 2, which has 6 O at 2.25 to 2.33 Å in the perfect crystal. Another Y's initial-state shift in r²SCAN is the other way, +0.41 eV against this one's -0.22.", "r²SCAN": -0.33, "HSE06": -0.34, "PBEsol": -0.31}], "agreement": {"margin": 0.1, "all methods": {"on_each_member's_sign": {"agree": 4, "disagree": 0}, "on_each_pair's_order": {"agree": 6, "disagree": 0}}, "HSE06 against r²SCAN": {"on_each_member's_sign": {"agree": 4, "disagree": 0}, "on_each_pair's_order": {"agree": 6, "disagree": 0}, "mean_difference": 0.0025, "mean_absolute_difference_as_percent_of_the_mean_size": 4.4, "mean_absolute_difference_in_changes_between_members_as_percent_of_their_mean_size": 5.1}, "PBEsol against r²SCAN": {"on_each_member's_sign": {"agree": 4, "disagree": 0}, "on_each_pair's_order": {"agree": 6, "disagree": 0}, "mean_difference": 0.01, "mean_absolute_difference_as_percent_of_the_mean_size": 4.7, "mean_absolute_difference_in_changes_between_members_as_percent_of_their_mean_size": 4.6}}}]}